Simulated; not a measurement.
{"material": "P2₁/c Pt₅Se₄(001) on Fd-3m Si(110)", "family": "metals on semiconductors and insulators", "design": {"substrate": "Si", "film": "Pt5Se4", "fit": 1}, "method": "One abrupt interface between two stoichiometric slabs in vacuum, at 0 K, with the film strained to the substrate. Indices are on the axes of each space group's standard setting. Each crystal was relaxed beforehand in r²SCAN+rVV10 in VASP. The learned potential PET-MAD ranked its faces and endings, and with D3 chose the arrangement, and but for magnetic metals and some other magnets set the film's thinning and inner displacements and each slab's far face, which DFT holds as they are. r²SCAN+rVV10 in our DFT code (PAW, 480 eV, dipole correction) relaxed up to 6 Å on each side of the interface, and the same atoms of each slab alone, for up to three pairs of endings. The values are those of the pair with the highest work of separation less the cost of its two cuts, which is the potential's less what the bare slabs gain in DFT. Band edges are those of the unstrained bulk crystals in HSE06, plus any spin–orbit shift from r²SCAN in VASP, lined up by the atoms' potentials in each slab's middle, and followed to the interface along any field there.", "check_against_measurements": {"summary": "The barriers were compared with published measurements on 249 pairs, whatever face was measured and with a pair's two barriers related by its measured gap, and were 0.45 eV off for electrons and 0.53 for holes (root mean square), with the largest misses on wide gaps. Their differences between two substrates under one metal beat predicting none, though for electrons only narrowly without the gaps of over 5 eV, but those between two metals on one substrate didn't: they were 0.44 eV off against 0.38, though 70% of those measured at 0.2 eV or more had the right sign. The works were compared with those of 62 pairs, mostly from liquid drops on ceramics or glass and then raised by 28% (the median by which the solid metals' calculated surface energies exceed their liquids' measured surface tensions), and were 0.76 J/m² too high on average, most of all on nitrides, SiC and diamond, and their differences were worse than predicting none (1.04 against 0.54 J/m²). The dipole is unchecked. Where two metals' barriers were calculated to differ by 0.65 eV or more, the measured difference was typically a third of that, so a ranking of metals is the calculation's, and may not hold in real contacts. The 25 electron barriers that were calculated at 0.6 eV or less, with 1.5 eV or more for holes, were 0.5 eV too low on average. About a fifth of the library was added after this comparison: most of its magnets, ordered alloys and semimetals, every crystal of over 24 atoms, and those with Pr, Nd or a noble gas. Eleven electron barriers with those metals, seven of them Cr's, were then 0.77 eV off, or 0.43 without Cr on BN, which was 2.2 eV too low. Three more were stopped unfinished.", "properties": {"electron barrier": {"bar": "missed, with an error in a change of substrate of 0.63 eV, against a bar of 0.40 and 1.31 for predicting no change", "least_change_taken_as_resolved": "0.65 eV"}, "hole barrier": {"bar": "missed, with an error in a change of substrate of 0.80 eV, against a bar of 0.40 and 1.71 for predicting no change", "least_change_taken_as_resolved": "0.8 eV"}}, "failed": {"a barrier's change between two metals on one substrate": "an error of 0.44 eV, against a bar of 0.40 and 0.38 for predicting no change", "work of separation": "an error in a change of 1.04 J/m², against a bar of 0.45 and 0.54 for predicting no change"}}, "known_limit": "Against measurements of liquid metals on crystals with a gap, this method's works of separation did worse than predicting no change. They are those of ideal, clean faces, and can be many times the measured ones, above all on diamond, SiC and nitrides. Our DFT code often warns that a k-mesh, which is shifted off Γ, lacks the crystal's symmetry. For 107 bulk crystals with that warning, the HSE06 gaps were within 0.1 eV of VASP's. Its effect on the slabs is untested. A slab of diamond, Si, Ge or a Si–Ge alloy has its far face, away from the interface, capped with hydrogen, which the counts of atoms include.", "warnings": ["Nothing tests whether the two crystals would react, or whether this interface could be grown. Other faces, endings or oxygen contents can give very different values."], "caution": "Some of these results are doubtful; see the notes after them.", "substrate": {"formula": "Si", "space_group": "Fd-3m", "lattice_lengths_A": [5.431, 5.431, 5.431], "face": "(110)", "cells_in_the_ending": 1, "outer_planes_before_relaxing": "Si₂, Si₂ at 1.9 Å", "hse06_gap_eV": 1.12, "r2scan_rvv10_gap_without_spin_orbit_coupling_eV": 0.72, "spin_orbit_coupling_included": false, "bare_ionisation_energy_eV": 5.53, "bare_electron_affinity_eV": 4.42}, "film": {"formula": "Pt5Se4", "space_group": "P2_1/c", "lattice_lengths_A": [6.603, 4.636, 11.174], "face": "(001)", "cells_in_the_ending": 1, "outer_planes_before_relaxing": "Pt, Se₂ at 0.3 Å, Pt₃ at 1.9 Å", "note": "The lattice lengths are the unstrained crystal's, and the bare levels the strained film's.", "bare_work_function_eV": 5.39}, "fit": "2 cells of Pt₅Se₄(001) on 3 of Si(110), with [100] along [1-1-2], in 62.6 Å² and 132 atoms; the film is strained by +1.4% and +0.7% in the plane and −1.1% along its normal", "values": {"electron_barrier_eV": 0.54, "hole_barrier_eV": 0.57, "work_of_separation_J_per_m2": 1.87, "shortest_distance_across_A": 2.38, "interface_dipole_eV": 0.43}, "standard_errors": {}, "definitions": {"electron_barrier_eV": "The substrate's conduction edge less the Fermi level.", "hole_barrier_eV": "The Fermi level less the substrate's valence edge.", "work_of_separation_J_per_m2": "The energy to part the interface into two relaxed slabs, with the film still strained.", "shortest_distance_across_A": "The shortest distance between an atom of the substrate and one of the film.", "interface_dipole_eV": "How far joining raises the film's levels against the substrate's, from where a common vacuum level puts them."}, "search": ["the learned potential PET-MAD, with D3's dispersion, relaxed 32 placings, and has a work of separation of 2.00 J/m² for this one", "Si ends, before relaxing and in one cell of its face, in Si₂, Si₂ at 1.9 Å", "Pt₅Se₄ ends, before relaxing and in one cell of its face, in Pt, Se₂ at 0.3 Å, Pt₃ at 1.9 Å"], "other_endings": [], "bonding": "shortest distance across 2.38 Å (Pt–Si, the film's atom first); contacts within 1.17 times their covalent radii and 0.7 Å of both atoms' shortest: Pt–Si 6.4 per nm² at 2.38–2.44 Å, Se–Si 4.8 per nm² at 2.45–2.60 Å", "structure": {"cell_A": [[3.84, 5.431, 0.0], [-7.681, 5.431, 0.0], [0.0, 0.0, 51.84]], "symbols": "Si Si Si Si Si Si Si Si Si Si Si Si Si Si Si Si Si Si Si Si Si Si Si Si H H Si Si Si Si Si Si Si Si Si Si Si Si Si Si Si Si Si Si Si Si Si Si Si Si H H Si Si Si Si Si Si Si Si Si Si Si Si Si Si Si Si Si Si Si Si Si Si Si Si H H Pt Se Se Pt Pt Pt Se Se Pt Pt Se Se Pt Pt Pt Se Se Pt Pt Se Se Pt Pt Pt Se Se Pt Pt Se Se Pt Pt Pt Se Se Pt Pt Se Se Pt Pt Pt Se Se Pt Pt Se Se Pt Pt Pt Se Se Pt", "substrate_atoms": 78, "positions_from_the_learned_potential_A": [[-3.83, 6.79, 7.93], [-1.91, 5.45, 7.93], [-5.75, 4.08, 9.83], [-3.83, 8.15, 9.83], [-3.84, 6.79, 11.74], [-1.92, 5.44, 11.74], [-1.92, 9.5, 13.65], [-3.84, 8.15, 13.65], [-3.84, 6.79, 15.57], [-1.92, 5.43, 15.57], [-5.76, 4.07, 17.49], [-3.84, 8.15, 17.49], [-3.84, 6.79, 19.42], [-1.92, 5.43, 19.42], [-1.92, 9.5, 21.34], [-3.84, 8.15, 21.34], [-3.84, 6.79, 23.26], [-1.92, 5.43, 23.26], [-5.77, 4.09, 25.19], [-3.84, 8.13, 25.19], [-3.89, 6.85, 27.18], [-1.94, 5.51, 27.1], [-1.71, 9.18, 28.92], [-4.06, 8.48, 28.9], [-3.83, 7.65, 6.71], [-1.91, 4.58, 6.71], [0.01, 1.35, 7.93], [-5.75, 5.45, 7.93], [1.93, 4.08, 9.83], [0.01, 2.72, 9.83], [0.0, 1.36, 11.74], [-5.76, 5.44, 11.74], [1.92, 4.07, 13.65], [0.0, 2.72, 13.65], [0.0, 1.36, 15.57], [-5.76, 5.43, 15.57], [1.92, 4.07, 17.49], [0.0, 2.72, 17.49], [-0.0, 1.36, 19.42], [-5.76, 5.43, 19.42], [1.92, 4.07, 21.34], [0.0, 2.72, 21.34], [0.0, 1.36, 23.26], [-5.76, 5.43, 23.26], [1.92, 4.02, 25.12], [-0.0, 2.69, 25.2], [0.0, 1.27, 27.11], [-5.72, 5.37, 27.19], [1.65, 4.39, 29.03], [-0.02, 2.73, 28.93], [0.01, 2.22, 6.71], [-5.75, 4.58, 6.71], [0.01, 6.79, 7.93], [1.93, 5.45, 7.93], [-1.91, 4.08, 9.83], [-3.83, 2.72, 9.83], [0.0, 6.79, 11.74], [1.92, 5.44, 11.74], [-1.92, 4.07, 13.65], [0.0, 8.15, 13.65], [-0.0, 6.79, 15.57], [1.92, 5.43, 15.57], [-1.92, 4.07, 17.49], [-3.84, 2.72, 17.49], [-0.0, 6.79, 19.42], [1.92, 5.43, 19.42], [-1.92, 4.07, 21.34], [-3.84, 2.72, 21.34], [0.0, 6.79, 23.26], [1.92, 5.43, 23.26], [-1.92, 4.09, 25.19], [-3.85, 2.76, 25.12], [0.03, 6.79, 26.96], [1.88, 5.42, 26.96], [-1.93, 4.03, 28.9], [0.24, 7.81, 29.02], [0.01, 7.65, 6.71], [1.93, 4.58, 6.71], [2.08, 5.1, 45.12], [-7.16, 5.89, 45.13], [-4.06, 7.0, 45.02], [-2.43, 9.67, 43.46], [-4.92, 8.67, 43.42], [0.19, 2.39, 43.49], [1.84, 5.03, 41.93], [-6.58, 6.11, 41.93], [-4.28, 6.89, 41.61], [3.4, 5.54, 39.95], [-0.43, 2.55, 39.64], [-4.3, 8.55, 39.57], [-6.21, 5.54, 38.09], [1.47, 5.56, 38.07], [1.47, 2.86, 38.04], [3.4, 5.29, 36.57], [-4.31, 5.87, 36.5], [-4.3, 8.3, 36.2], [-0.49, 1.57, 34.52], [-5.87, 7.83, 34.26], [-2.74, 8.85, 34.17], [-4.91, 6.07, 32.82], [-3.59, 10.64, 32.7], [1.58, 4.27, 32.56], [-0.61, 1.52, 31.03], [-5.14, 7.85, 31.13], [-2.86, 8.78, 30.92], [-1.76, 7.81, 45.12], [-3.32, 3.17, 45.13], [-0.22, 4.29, 45.02], [1.41, 6.96, 43.46], [-1.08, 5.95, 43.42], [-3.65, 5.1, 43.49], [-2.0, 7.74, 41.93], [-2.74, 3.4, 41.93], [-0.44, 4.18, 41.61], [-0.44, 8.25, 39.95], [-4.27, 5.26, 39.64], [-0.46, 5.83, 39.57], [-2.37, 2.83, 38.09], [-2.37, 8.28, 38.07], [-2.37, 5.58, 38.04], [-0.44, 8.01, 36.57], [-0.47, 3.15, 36.5], [-0.46, 5.59, 36.2], [-4.29, 4.2, 34.57], [-1.99, 4.99, 34.23], [1.1, 6.11, 34.09], [-1.06, 3.34, 32.63], [0.22, 7.85, 32.64], [-2.29, 6.93, 32.72], [-4.44, 4.29, 31.26], [-1.35, 5.24, 30.96], [0.94, 6.09, 30.63]], "relaxed_positions_A": [[-3.83, 6.79, 7.93], [-1.91, 5.45, 7.93], [-5.75, 4.08, 9.83], [-3.83, 8.15, 9.83], [-3.84, 6.79, 11.74], [-1.92, 5.44, 11.74], [-1.92, 9.5, 13.65], [-3.84, 8.15, 13.65], [-3.84, 6.79, 15.57], [-1.92, 5.43, 15.57], [-5.76, 4.07, 17.49], [-3.84, 8.15, 17.49], [-3.84, 6.79, 19.42], [-1.92, 5.43, 19.42], [-1.92, 9.5, 21.34], [-3.84, 8.15, 21.34], [-3.84, 6.79, 23.26], [-1.92, 5.43, 23.26], [-5.77, 4.09, 25.2], [-3.83, 8.13, 25.2], [-3.89, 6.84, 27.19], [-1.92, 5.51, 27.11], [-1.74, 9.14, 28.89], [-4.06, 8.5, 28.87], [-3.83, 7.65, 6.71], [-1.91, 4.58, 6.71], [0.01, 1.35, 7.93], [-5.75, 5.45, 7.93], [1.93, 4.08, 9.83], [0.01, 2.72, 9.83], [0.0, 1.36, 11.74], [-5.76, 5.44, 11.74], [1.92, 4.07, 13.65], [0.0, 2.72, 13.65], [0.0, 1.36, 15.57], [-5.76, 5.43, 15.57], [1.92, 4.07, 17.49], [0.0, 2.72, 17.49], [0.0, 1.36, 19.42], [-5.76, 5.43, 19.42], [1.92, 4.07, 21.34], [0.0, 2.72, 21.34], [0.0, 1.36, 23.26], [-5.76, 5.43, 23.26], [1.93, 4.02, 25.13], [-0.0, 2.69, 25.21], [0.01, 1.26, 27.12], [-5.72, 5.37, 27.2], [1.66, 4.41, 29.05], [-0.0, 2.74, 28.93], [0.01, 2.22, 6.71], [-5.75, 4.58, 6.71], [0.01, 6.79, 7.93], [1.93, 5.45, 7.93], [-1.91, 4.08, 9.83], [-3.83, 2.72, 9.83], [0.0, 6.79, 11.74], [1.92, 5.44, 11.74], [-1.92, 4.07, 13.65], [0.0, 8.15, 13.65], [0.0, 6.79, 15.57], [1.92, 5.43, 15.57], [-1.92, 4.07, 17.49], [-3.84, 2.72, 17.49], [0.0, 6.79, 19.42], [1.92, 5.43, 19.42], [-1.92, 4.07, 21.34], [-3.84, 2.72, 21.34], [0.0, 6.79, 23.26], [1.92, 5.43, 23.26], [-1.92, 4.09, 25.2], [-3.86, 2.77, 25.12], [0.03, 6.81, 26.96], [1.87, 5.42, 26.96], [-1.93, 4.01, 28.9], [0.24, 7.8, 29.05], [0.01, 7.65, 6.71], [1.93, 4.58, 6.71], [2.1, 5.11, 45.15], [-7.14, 5.9, 45.16], [-4.04, 7.02, 45.05], [-2.41, 9.69, 43.5], [-4.9, 8.68, 43.46], [0.21, 2.4, 43.53], [1.86, 5.04, 41.97], [-6.56, 6.13, 41.96], [-4.26, 6.91, 41.64], [3.42, 5.55, 39.98], [-0.41, 2.56, 39.67], [-4.28, 8.56, 39.6], [-6.19, 5.56, 38.13], [1.49, 5.58, 38.11], [1.49, 2.88, 38.08], [3.42, 5.31, 36.61], [-4.29, 5.88, 36.54], [-4.28, 8.32, 36.23], [-0.46, 1.59, 34.53], [-5.85, 7.85, 34.28], [-2.73, 8.88, 34.22], [-4.89, 6.07, 32.84], [-3.58, 10.63, 32.72], [1.6, 4.27, 32.57], [-0.62, 1.52, 31.06], [-5.14, 7.83, 31.14], [-2.88, 8.78, 30.95], [-1.74, 7.83, 45.15], [-3.3, 3.19, 45.16], [-0.2, 4.3, 45.05], [1.43, 6.97, 43.5], [-1.06, 5.97, 43.46], [-3.63, 5.12, 43.53], [-1.98, 7.76, 41.97], [-2.72, 3.41, 41.96], [-0.42, 4.19, 41.64], [-0.42, 8.27, 39.98], [-4.25, 5.28, 39.67], [-0.44, 5.85, 39.6], [-2.35, 2.84, 38.13], [-2.35, 8.29, 38.11], [-2.35, 5.59, 38.08], [-0.42, 8.02, 36.61], [-0.45, 3.16, 36.54], [-0.44, 5.6, 36.23], [-4.27, 4.21, 34.59], [-1.97, 5.03, 34.24], [1.13, 6.13, 34.09], [-1.06, 3.37, 32.64], [0.22, 7.86, 32.66], [-2.3, 6.97, 32.74], [-4.45, 4.29, 31.29], [-1.36, 5.24, 30.95], [0.94, 6.09, 30.65]], "largest_force_eV_per_A": 0.027}, "notes_on_the_results": {"warnings": ["Alone, the slab of Si has states deep in its gap, as a face that isn't fully reconstructed does. Its bare levels, the dipole and the work may therefore be far from a real surface's."]}, "run_times": ["structure search with the learned potential PET-MAD and D3 (132 atoms): 195 s on 16 vCPUs (Intel Xeon).", "r²SCAN+rVV10 potentials and edges of a bulk crystal in our DFT code (2 atoms): 5 s on 16 vCPUs (Intel Xeon).", "HSE06 band edges of a bulk crystal in our DFT code (2 atoms): 6 s on 16 vCPUs (Intel Xeon).", "r²SCAN+rVV10 relaxation of a slab in our DFT code, 3 runs (54 to 132 atoms): 63 to 397 s each on 16 vCPUs (AMD EPYC, Intel Xeon).", "r²SCAN+rVV10 single point of a slab in our DFT code, 3 runs (54 to 132 atoms): 86 to 409 s each on 16 vCPUs (Intel Xeon)."]}